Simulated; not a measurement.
{"title": "Diffusion of Pt through TiN, as an interstitial", "series": ["Guests in TiN, between the sites", "Pt in conducting nitrides, between the sites"], "method": "Plane-wave PAW DFT in our DFT code, in a neutral periodic cell of the ideal crystal, of fixed size, at 0 K, with no zero-point energy or spin–orbit coupling. The learned potential PET-OMat-S 1.0 proposed starting structures, and gives none of the values. r²SCAN relaxed them with quicker settings: a 2×2×2 k-mesh, a smearing of 0.2 eV, coarser grids, larger cores for a host's late metals, and plane waves that fade out around 390 eV. r²SCAN's energies are single points at those structures, on a 6×6×6 mesh (interpolated from a coarser one) with that cutoff at 570 eV and a search for lower electronic and magnetic states, and are extrapolated from a smearing of 0.1 eV to none. PBEsol, RPBE and optB86b-vdW gave single points on the coarse mesh, with spin only where r²SCAN has moments and with those structures stretched to each one's own lattice, and take r²SCAN's correction for the mesh.", "search": "The potential found 9 forms and tried 95 paths between them. r²SCAN then made 16 relaxations, screened the saddles that could matter by single points, and made 6 climbing-image elastic bands, from bent starts. No saddle's vibrations were calculated. The search lets the guest push out a host atom that stays near, but adds no other defect to the ideal crystal. This is diffusion through the perfect lattice, while in a real film grain boundaries are often much faster.", "definitions": "The migration barrier is the highest saddle of the lowest path found on which the guest can travel without end, over the defect's lowest form. The highest saddle over the guest's own element is the solution energy plus the barrier. The guest comes from face-centred cubic Pt. A relaxation volume is by how much the defect would swell a free crystal, and directions are on the conventional cell's three axes.", "known_errors": "Interstitials' barriers in compounds haven't been checked against measurements. In tests, a final mesh 1.6 times as dense moved 9 barriers by 0.01 eV on average (0.4% of their size, and 0.03 eV at most), and 21 vacancies' formation energies by 0.03 eV on average (1.4% of their size, and 0.13 eV at most). Cells of twice the size moved 14 barriers by 0.09 eV on average (3.0% of their size, and 0.39 eV at most), and 12 vacancies' formation energies by 0.07 eV on average (2.3% of their size, and 0.29 eV at most). VASP in our DFT code's place moved 7 barriers by 0.01 eV on average (0.3% of their size, and 0.02 eV at most), and 4 vacancies' formation energies by 0.01 eV on average (0.3% of their size, and 0.02 eV at most). The search can miss a lower path or form. Of 53 routes that a test searched again, twice as hard and with other potentials, 4 ended with a saddle or a resting form over 0.1 eV lower, and 2 with one that much higher, by up to 23% of the barrier. ", "host": {"name": "TiN", "structure": "rock salt", "space_group": "Fm-3m (225)", "r²SCAN lattice constants, Å": [4.232, 4.232, 4.232], "r²SCAN bulk modulus, GPa": 296, "supercell": "128 sites, at least 11.97 Å from their images", "formation energy, eV per atom": {"r²SCAN": -1.95, "PBEsol": -1.93, "RPBE": -1.52, "optB86b-vdW": -1.94}, "r²SCAN mean Bader charges, e": {"Ti": 1.83, "N": -1.83}, "r²SCAN chemical potentials, in eV from the pure elements'": {"Ti-rich (where N vacancies cost nothing)": {"Ti": -0.89, "N": -3.01}, "N-rich (where Ti vacancies cost nothing)": {"Ti": -3.1, "N": -0.8}}}, "values": {"migration barrier, eV": {"r²SCAN": 0.57, "PBEsol": 0.67, "RPBE": 0.63, "optB86b-vdW": 0.68}, "solution energy, eV": {"r²SCAN": 11.06, "PBEsol": 11.05, "RPBE": 10.22, "optB86b-vdW": 10.81}, "highest saddle over the guest's own element, eV": {"r²SCAN": 11.63, "PBEsol": 11.72, "RPBE": 10.84, "optB86b-vdW": 11.49}, "directions": "That barrier is for travel in all three dimensions.", "with the guest never resting on a host atom's site": {"lowest such form over the lowest of all, eV": {"r²SCAN": 0.24, "PBEsol": 0.36, "RPBE": 0.29, "optB86b-vdW": 0.39}, "migration barrier from that form, eV": {"r²SCAN": 0.33, "PBEsol": 0.31, "RPBE": 0.33, "optB86b-vdW": 0.29}}, "agreement": "r²SCAN, PBEsol, RPBE and optB86b-vdW put the migration barrier from 0.57 to 0.68 eV, a spread of 19% of r²SCAN's value."}, "rates": {"about": "Each is log₁₀ of a rate in s⁻¹, as ν exp(−E/kT) with that functional's energy. ν is 2.9 THz, the frequency in a sine-shaped well of the limiting hop's r²SCAN height, length and mass. That leaves out the entropy and the number of equivalent hops, which can add two or more decades, and an error of 0.1 eV is 0.75 decades at 400 °C.", "one interstitial's passages over the highest saddle": {"100 °C": {"r²SCAN": 4.8, "PBEsol": 3.4, "RPBE": 4.0, "optB86b-vdW": 3.3}, "400 °C": {"r²SCAN": 8.2, "PBEsol": 7.4, "RPBE": 7.8, "optB86b-vdW": 7.4}, "800 °C": {"r²SCAN": 9.8, "PBEsol": 9.3, "RPBE": 9.5, "optB86b-vdW": 9.3}}}, "the lowest form, in r²SCAN": {"form": "The guest is on a site of N, 0.14 Å from its centre. Empty or shared site: N (2.9 Å from the guest). An atom of N (2.9 Å from the guest) lies off the sites, 1.32 Å from an atom of N. An atom of N (2.9 Å from the guest) lies off the sites, 1.32 Å from an atom of N.", "guest's nearest atoms' distances, Å": {"Ti": [2.34, 2.34, 2.37, 2.37, 2.44, 2.44], "N": [2.94, 2.94, 2.98, 2.98, 2.98, 2.98]}, "guest's Bader charge, e": -1.3, "guest's Bader volume, Å³": 18.8, "guest's moment, μB": 0.0, "relaxation volume, Å³": 27.3, "atoms around the guest (x y z from it, Å)": "Ti 2.34 0.10 0.10; Ti -2.34 0.11 0.11; Ti -0.01 -2.35 0.36; Ti -0.01 0.36 -2.35; Ti 0.00 0.13 2.44; Ti 0.00 2.44 0.13; N 0.00 -1.56 -2.49; N 0.00 -2.49 -1.56; N -2.15 0.15 -2.06; N -2.15 -2.06 0.15; N 2.15 0.15 -2.06; N 2.14 -2.06 0.15; N 2.13 2.24 0.10; N 2.13 0.10 2.24; N -2.14 0.10 2.24; N -2.14 2.24 0.10; N 0.00 -2.04 2.34; N 0.00 2.34 -2.04; N 0.00 2.22 2.22; Ti -2.03 -1.98 -1.98; Ti 2.03 -1.99 -1.99"}, "the highest saddle, in r²SCAN": {"on a hop in which": "the guest moves 0.99 Å", "guest's nearest atoms' distances, Å": {"N": [1.92, 1.93], "Ti": [2.18, 2.19]}, "guest's Bader charge, e": -0.14, "guest's Bader volume, Å³": 14.2, "guest's moment, μB": 0.0, "relaxation volume, Å³": 28.2, "atoms around the guest (x y z from it, Å)": "N 1.35 -1.37 0.00; N -1.37 1.36 0.00; Ti 1.54 1.55 0.01; Ti -1.55 -1.55 -0.01; Ti 1.09 -1.10 2.13; Ti 1.09 -1.10 -2.13; Ti -1.10 1.09 2.13; Ti -1.10 1.09 -2.13; N 1.14 1.14 2.12; N 1.14 1.14 -2.12; N -1.16 -1.15 -2.12; N -1.16 -1.15 2.12; Ti 3.29 -1.13 0.00; Ti -1.13 3.29 0.00; Ti 1.11 -3.30 0.00; Ti -3.31 1.12 0.00"}, "path": {"about": "Energies here are r²SCAN's with the quicker settings, over form A, which is the lowest with the final ones. These hops can be repeated without end, and each round advances the guest by 1.5 Å along [0 1 -1] on average.", "forms": {"A": {"energy, eV": 0.0, "form": "The guest is on a site of N, 0.14 Å from its centre. Empty or shared site: N (2.9 Å from the guest). An atom of N (2.9 Å from the guest) lies off the sites, 1.32 Å from an atom of N. An atom of N (2.9 Å from the guest) lies off the sites, 1.32 Å from an atom of N."}, "B": {"energy, eV": 0.2, "form": "The guest lies off the sites, 1.57 Å from the nearest."}}, "hops": [{"from": "B", "to": "B", "in which": "the guest moves 0.99 Å", "top, eV": 0.54}, {"from": "B", "to": "B", "in which": "the guest moves 0.79 Å", "top, eV": 0.33}]}, "run_times": ["r²SCAN relaxation of the perfect supercell, in our DFT code (128 atoms): 56 s on 16 vCPUs (AMD EPYC).", "r²SCAN single points at the full cutoff, on the fine mesh with a search for lower electronic states, and on the coarse mesh, in our DFT code, 6 runs (128 to 129 atoms): 399 to 1,314 s each on 32 vCPUs (AMD EPYC, Intel Xeon).", "single points in PBEsol, RPBE, optB86b-vdW, in our DFT code, 2 runs (128 to 129 atoms): 239 to 1,548 s each on 8 vCPUs (Intel Xeon).", "relaxations of a reference crystal or molecule in each functional, in our DFT code, 8 runs (1 to 2 atoms): 7 to 26 s each on 8 vCPUs (AMD EPYC).", "a search for forms and paths with the learned potential PET-OMat-S 1.0, which only proposes structures (129 atoms): 2,267 s on 8 vCPUs (Intel Xeon).", "a stretch of the search for the lowest path, which is many r²SCAN relaxations and elastic bands, in our DFT code, 3 runs (129 atoms): 4 to 3,231 s each on 16 vCPUs (Intel Xeon)."]}